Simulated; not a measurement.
{"formula": "V12PdPt3", "space_group": "Pmmm", "property": "plasma frequency and Fermi velocity", "method": {"name": "r²SCAN", "program": "The DFT code and BoltzTraP2 26.3.1", "known_error": "In our tests on 28 metals, its plasma frequencies missed the measured ones by 13% in the median and were mostly too high, most of all in the magnets Fe and FeSn, at 1.7 and 2.6 times the measured."}, "notes": ["BoltzTraP2 interpolated the bands from 2925 irreducible k-points. The sums over the Fermi surface are at 300 K, without spin–orbit coupling. The plasma frequency is Drude's, unscreened. All electrons are taken to have one mean free path λ, which isn't calculated. Correlations that make electrons heavier are left out.", "These are the figures of the magnetic order that is given, and can change much with that order.", "The remaining notes are on the crystal's structure and ground state.", "r²SCAN can give a metal moments that are too large, or that the real one lacks, and can choose the wrong order."], "values": {"plasma_frequency_eV": 2.53, "rms_fermi_velocity_1e5_m_per_s": 1.74, "resistivity_times_mean_free_path_1e-16_ohm_m2": 15.1, "lowest_plasma_frequency_eV": 2.1, "highest_plasma_frequency_eV": 2.73, "resistivity_times_mean_free_path_along_best_axis_1e-16_ohm_m2": 13.4, "resistivity_times_mean_free_path_along_worst_axis_1e-16_ohm_m2": 20.1}, "structure": {"cell": {"a": 4.793, "b": 4.791, "c": 9.59}, "sites": [["V", "2m", 0, 0.252, 0], ["V", "2n", 0, 0.2519, 0.5], ["V", "2s", 0.5, 0, 0.1252], ["V", "2s", 0.5, 0, 0.375], ["V", "4x", 0.2475, 0.5, 0.2509], ["Pd", "1f", 0.5, 0.5, 0], ["Pt", "1h", 0.5, 0.5, 0.5], ["Pt", "2q", 0, 0, 0.2495]], "relaxed_in": "r²SCAN", "starting_structure": "a guess, made by putting other elements into another crystal's structure, and relaxing or resizing it with learned potentials"}, "ground_state": {"method": "r²SCAN", "program": "dft", "energy_above_hull_meV_per_atom": 22, "magnetic_order": "antiferromagnetic"}, "notes_on_the_results": {"notes": ["The plasma frequency is 2.73 eV along b, 2.72 along a and 2.10 along c, with a root mean square of 2.53. On their own k-mesh, these sums have 1.12 states per eV and atom at the Fermi level.", "The resistivity times λ is 13.4 × 10⁻¹⁶ Ω m² along a, 13.5 along b and 20.1 along c, with a harmonic mean of 15.1."]}, "run_times": {"this_property": ["r²SCAN single point with band energies, 17 runs (16 atoms, 448 k-points, spin-polarised): from 59 s (bands at 69 k-points) to 4.2 min (bands at 320 k-points) on 16 vCPUs, summing to 39 min.", "BoltzTraP2, band interpolation and Boltzmann transport, 5 runs (16 atoms): from 5 s (24 bands, 69 irreducible k-points) to 63 s (26 bands, 2,925 irreducible k-points) on 4 vCPUs (AMD EPYC), summing to 95 s.", "Together these used 10 vCPU-hours."]}}